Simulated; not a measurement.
{"material": "Fd-3m LuIr₂(111) on Pnnm InS(010)", "family": "metals on semiconductors and insulators", "design": {"substrate": "InS", "film": "LuIr2", "fit": 1}, "method": "One abrupt interface between two stoichiometric slabs in vacuum, at 0 K, with the film strained to the substrate. Indices are on the axes of each space group's standard setting. Each crystal was relaxed beforehand in r²SCAN+rVV10 in VASP. The learned potential PET-MAD ranked its faces and endings, and with D3 chose the arrangement, and but for magnetic metals and some other magnets set the film's thinning and inner displacements and each slab's far face, which DFT holds as they are. r²SCAN+rVV10 in our DFT code (PAW, 480 eV, dipole correction) relaxed up to 6 Å on each side of the interface, and the same atoms of each slab alone, for up to three pairs of endings. The values are those of the pair with the highest work of separation less the cost of its two cuts, which is the potential's less what the bare slabs gain in DFT. Band edges are those of the unstrained bulk crystals in HSE06, plus any spin–orbit shift from r²SCAN in VASP, lined up by the atoms' potentials in each slab's middle, and followed to the interface along any field there.", "check_against_measurements": {"summary": "The barriers were compared with published measurements on 249 pairs, whatever face was measured and with a pair's two barriers related by its measured gap, and were 0.45 eV off for electrons and 0.53 for holes (root mean square), with the largest misses on wide gaps. Their differences between two substrates under one metal beat predicting none, though for electrons only narrowly without the gaps of over 5 eV, but those between two metals on one substrate didn't: they were 0.44 eV off against 0.38, though 70% of those measured at 0.2 eV or more had the right sign. The works were compared with those of 62 pairs, mostly from liquid drops on ceramics or glass and then raised by 28% (the median by which the solid metals' calculated surface energies exceed their liquids' measured surface tensions), and were 0.76 J/m² too high on average, most of all on nitrides, SiC and diamond, and their differences were worse than predicting none (1.04 against 0.54 J/m²). The dipole is unchecked. Where two metals' barriers were calculated to differ by 0.65 eV or more, the measured difference was typically a third of that, so a ranking of metals is the calculation's, and may not hold in real contacts. The 25 electron barriers that were calculated at 0.6 eV or less, with 1.5 eV or more for holes, were 0.5 eV too low on average. About a fifth of the library was added after this comparison: most of its magnets, ordered alloys and semimetals, every crystal of over 24 atoms, and those with Pr, Nd or a noble gas. Eleven electron barriers with those metals, seven of them Cr's, were then 0.77 eV off, or 0.43 without Cr on BN, which was 2.2 eV too low. Three more were stopped unfinished.", "properties": {"electron barrier": {"bar": "missed, with an error in a change of substrate of 0.63 eV, against a bar of 0.40 and 1.31 for predicting no change", "least_change_taken_as_resolved": "0.65 eV"}, "hole barrier": {"bar": "missed, with an error in a change of substrate of 0.80 eV, against a bar of 0.40 and 1.71 for predicting no change", "least_change_taken_as_resolved": "0.8 eV"}}, "failed": {"a barrier's change between two metals on one substrate": "an error of 0.44 eV, against a bar of 0.40 and 0.38 for predicting no change", "work of separation": "an error in a change of 1.04 J/m², against a bar of 0.45 and 0.54 for predicting no change"}}, "known_limit": "Against measurements of liquid metals on crystals with a gap, this method's works of separation did worse than predicting no change. They are those of ideal, clean faces, and can be many times the measured ones, above all on diamond, SiC and nitrides. Where our DFT code holds a lanthanide's 4f shell in the core, it uses pslibrary's PAW files with an added f projector. That projector was set by agreement with VASP, so a repeat in VASP isn't wholly independent.", "warnings": ["The 4f electrons of Lu are held in the core, as for a trivalent atom, by pslibrary's PAW files with an added f projector that was set by agreement with VASP.", "Nothing tests how far the two crystals would react in time, or whether this interface could be grown. Other faces, endings or oxygen contents can give very different values."], "substrate": {"formula": "InS", "space_group": "Pnnm", "lattice_lengths_A": [4.488, 10.7, 3.954], "face": "(010)", "cells_in_the_ending": 1, "outer_planes_before_relaxing": "S, In at 0.4 Å, In at 2.9 Å", "on_the_relaxed_bare_face": "each element's outermost atom lies at a depth of 0.0 Å for S and 1.0 Å for In", "hse06_gap_eV": 1.89, "r2scan_rvv10_gap_without_spin_orbit_coupling_eV": 1.48, "spin_orbit_coupling_included": true, "bare_ionisation_energy_eV": 6.91, "bare_electron_affinity_eV": 5.02}, "film": {"formula": "LuIr2", "space_group": "Fd-3m", "lattice_lengths_A": [7.431, 7.431, 7.431], "face": "(111)", "cells_in_the_ending": 1, "outer_planes_before_relaxing": "Lu, Ir at 0.5 Å, Lu at 1.1 Å, Ir₃ at 2.7 Å", "on_the_relaxed_bare_face": "each element's outermost atom lies at a depth of 0.0 Å for Lu and 0.4 Å for Ir", "note": "The lattice lengths are the unstrained crystal's, and the bare levels the strained film's.", "bare_work_function_eV": 4.04}, "fit": "3 cells of LuIr₂(111) on 4 of InS(010), with [11-2] along [100], in 71.0 Å² and 134 atoms; the film is strained by +0.4% and −1.4% in the plane and +0.6% along its normal", "values": {"electron_barrier_eV": 0.81, "hole_barrier_eV": 1.07, "work_of_separation_J_per_m2": 3.08, "shortest_distance_across_A": 2.43, "interface_dipole_eV": -1.8}, "standard_errors": {}, "definitions": {"electron_barrier_eV": "The substrate's conduction edge less the Fermi level.", "hole_barrier_eV": "The Fermi level less the substrate's valence edge.", "work_of_separation_J_per_m2": "The energy to part the interface into two relaxed slabs, with the film still strained.", "shortest_distance_across_A": "The shortest distance between an atom of the substrate and one of the film.", "interface_dipole_eV": "How far joining raises the film's levels against the substrate's, from where a common vacuum level puts them."}, "search": ["the learned potential PET-MAD, with D3's dispersion, relaxed 48 placings of 3 pairs of endings, and has a work of separation of 3.02 J/m² for this one", "InS ends, before relaxing and in one cell of its face, in S, In at 0.4 Å, In at 2.9 Å", "LuIr₂ ends, before relaxing and in one cell of its face, in Lu, Ir at 0.5 Å, Lu at 1.1 Å, Ir₃ at 2.7 Å"], "other_endings": ["in the same DFT with LuIr₂ ending in Ir₃, Lu at 1.6 Å, Ir at 2.1 Å, Lu at 2.7 Å, which ranks 0.99 J/m² behind: electron barrier 0.84 eV, hole barrier 1.05 eV, dipole −0.35 eV and work of separation 2.10 J/m², with a bare work function of 5.50 eV for LuIr₂ and Ir–S nearest across (its joined cell's furthest atom, of In, moved 0.47 Å)", "in the same DFT with LuIr₂ ending in Lu, Ir₃ at 1.6 Å, which ranks 1.42 J/m² behind: electron barrier 1.21 eV, hole barrier 0.68 eV, dipole −3.77 eV and work of separation 1.72 J/m², with a bare work function of 2.46 eV for LuIr₂ and Ir–S nearest across (its joined cell's furthest atom, of S, moved 1.79 Å; less sure, for a rearranged joined cell and the start of a reaction or of mixing)"], "bonding": "shortest distance across 2.43 Å (Ir–S, the film's atom first); contacts within 1.17 times their covalent radii and 0.7 Å of both atoms' shortest: Ir–S 4.2 per nm² at 2.43–2.51 Å, Lu–S 11.3 per nm² at 2.54–2.76 Å, Ir–In 5.6 per nm² at 2.68–2.79 Å, Lu–In 2.8 per nm² at 3.37 Å", "structure": {"cell_A": [[0.0, 8.975, 0.0], [-7.909, -4.488, 0.0], [0.0, 0.0, 51.2]], "symbols": "S In In S S In In S S In In S S In In S S In In S S In In S S In In S S In In S S In In S S In In S S In In S S In In S S In In S S In In S S In In S S In In S S In In S S In In S S In In S S In In S Ir Ir Ir Lu Ir Lu Ir Ir Ir Lu Ir Lu Ir Ir Ir Lu Ir Lu Ir Ir Ir Lu Ir Lu Ir Ir Ir Lu Ir Lu Ir Ir Ir Lu Ir Lu Ir Ir Ir Lu Ir Lu Ir Ir Ir Lu Ir Lu Ir Ir Ir Lu Ir Lu", "substrate_atoms": 80, "positions_from_the_learned_potential_A": [[-1.99, 1.84, 6.52], [-3.97, 0.79, 7.5], [-3.95, 3.92, 9.93], [-1.98, 2.33, 10.27], [-3.95, 0.08, 12.36], [-1.98, 1.68, 12.72], [-1.98, 2.8, 15.27], [-3.95, 4.4, 15.64], [-1.98, 2.16, 17.71], [-3.95, 0.56, 18.07], [-3.95, 3.93, 20.62], [-1.98, 2.33, 20.99], [-3.95, 0.08, 23.06], [-1.98, 1.68, 23.42], [-1.98, 2.8, 25.97], [-3.95, 4.4, 26.34], [-1.98, 2.19, 28.46], [-3.97, 0.59, 28.76], [-3.56, 4.58, 31.54], [-1.98, 1.75, 32.45], [-1.99, 6.33, 6.52], [-3.97, 5.27, 7.5], [-3.95, -0.56, 9.93], [-1.98, 6.82, 10.27], [-3.95, 4.57, 12.36], [-1.98, 6.17, 12.72], [-1.98, 7.29, 15.27], [-3.95, -0.08, 15.64], [-1.98, 6.65, 17.71], [-3.95, 5.05, 18.07], [-3.95, -0.56, 20.62], [-1.98, 6.82, 20.99], [-3.95, 4.57, 23.06], [-1.98, 6.17, 23.42], [-1.98, 7.29, 25.97], [-3.95, -0.08, 26.34], [-1.98, 6.6, 28.3], [-3.95, 5.0, 28.78], [-3.89, -0.26, 31.4], [-1.98, 6.95, 31.16], [-5.95, -2.65, 6.52], [-0.02, 0.79, 7.5], [-7.91, -0.56, 9.93], [-5.93, -2.16, 10.27], [0.0, 0.08, 12.36], [-5.93, -2.8, 12.72], [-5.93, -1.68, 15.27], [0.0, 4.4, 15.64], [-5.93, -2.33, 17.71], [0.0, 0.56, 18.07], [0.0, 3.93, 20.62], [-5.93, -2.16, 20.99], [0.0, 0.08, 23.06], [-5.93, -2.8, 23.42], [-5.93, -1.68, 25.97], [0.0, 4.4, 26.34], [-5.91, -2.32, 28.47], [-7.9, -3.9, 28.76], [-0.39, 4.59, 31.54], [-5.25, -2.5, 32.32], [-5.95, 1.84, 6.52], [-0.02, 5.27, 7.5], [-7.91, 3.92, 9.93], [-5.93, 2.33, 10.27], [0.0, 4.57, 12.36], [-5.93, 1.68, 12.72], [-5.93, 2.8, 15.27], [0.0, 8.89, 15.64], [-5.93, 2.16, 17.71], [0.0, 5.05, 18.07], [0.0, 8.42, 20.62], [-5.93, 2.33, 20.99], [0.0, 4.57, 23.06], [-5.93, 1.68, 23.42], [-5.93, 2.8, 25.97], [0.0, 8.89, 26.34], [-5.96, 2.18, 28.47], [-0.01, 5.0, 28.78], [-0.07, 8.71, 31.4], [-6.61, 1.99, 32.31], [-5.95, 4.45, 44.66], [-4.61, -2.26, 44.68], [-3.26, 4.45, 44.67], [-1.97, 6.7, 43.4], [-4.61, 5.21, 42.57], [-4.61, -0.78, 42.1], [-3.28, 5.95, 40.47], [-1.96, -0.8, 40.47], [-5.93, -3.04, 40.46], [-4.61, -0.8, 38.86], [-1.97, 6.64, 38.3], [-4.61, 5.18, 37.85], [-0.61, 7.41, 36.23], [-1.96, 5.18, 36.1], [-3.33, -1.57, 36.23], [-4.64, 5.16, 34.67], [-4.56, -0.83, 33.9], [-1.97, 6.75, 33.69], [-0.68, 4.45, 44.66], [-7.24, 2.23, 44.68], [-5.9, -0.04, 44.67], [-4.61, 2.22, 43.4], [-7.24, 0.72, 42.57], [-7.24, 3.7, 42.1], [-5.92, 1.46, 40.47], [-4.6, 3.69, 40.47], [-0.66, 5.94, 40.46], [-7.25, 3.69, 38.86], [-4.56, 2.2, 38.28], [-7.24, 0.69, 37.84], [-3.26, 2.96, 36.12], [-4.61, 0.68, 36.11], [-5.93, 2.94, 36.16], [-7.21, 0.66, 34.67], [-7.3, 3.66, 33.9], [-4.42, 2.07, 33.62], [-3.31, -0.04, 44.66], [-1.97, 2.23, 44.68], [-0.63, -0.04, 44.67], [-7.24, -2.27, 43.4], [-1.97, 0.72, 42.57], [-1.97, 3.7, 42.1], [-0.64, 1.46, 40.47], [-7.24, -0.8, 40.47], [-3.3, 1.45, 40.46], [-1.97, 3.69, 38.86], [-7.29, -2.29, 38.28], [-1.97, 0.69, 37.91], [-5.92, -1.55, 36.17], [-7.23, -3.8, 36.11], [-0.68, 2.95, 36.12], [-1.98, 0.63, 34.84], [-1.97, 3.88, 33.71], [-7.44, -2.42, 33.62]], "relaxed_positions_A": [[-1.99, 1.84, 6.52], [-3.97, 0.79, 7.5], [-3.95, 3.92, 9.93], [-1.98, 2.33, 10.27], [-3.95, 0.08, 12.36], [-1.98, 1.68, 12.72], [-1.98, 2.8, 15.27], [-3.95, 4.4, 15.64], [-1.98, 2.16, 17.71], [-3.95, 0.56, 18.07], [-3.95, 3.93, 20.62], [-1.98, 2.33, 20.99], [-3.95, 0.08, 23.06], [-1.98, 1.68, 23.42], [-1.98, 2.8, 25.97], [-3.95, 4.4, 26.34], [-1.98, 2.18, 28.46], [-3.97, 0.57, 28.76], [-3.56, 4.58, 31.57], [-1.98, 1.73, 32.46], [-1.99, 6.33, 6.52], [-3.97, 5.27, 7.5], [-3.95, -0.56, 9.93], [-1.98, 6.82, 10.27], [-3.95, 4.57, 12.36], [-1.98, 6.17, 12.72], [-1.98, 7.29, 15.27], [-3.95, -0.08, 15.64], [-1.98, 6.65, 17.71], [-3.95, 5.05, 18.07], [-3.95, -0.56, 20.62], [-1.98, 6.82, 20.99], [-3.95, 4.57, 23.06], [-1.98, 6.17, 23.42], [-1.98, 7.29, 25.97], [-3.95, -0.08, 26.34], [-1.98, 6.61, 28.3], [-3.94, 4.99, 28.78], [-3.9, -0.27, 31.44], [-1.98, 6.92, 31.19], [-5.95, -2.65, 6.52], [-0.02, 0.79, 7.5], [-7.91, -0.56, 9.93], [-5.93, -2.16, 10.27], [0.0, 0.08, 12.36], [-5.93, -2.8, 12.72], [-5.93, -1.68, 15.27], [0.0, 4.4, 15.64], [-5.93, -2.33, 17.71], [0.0, 0.56, 18.07], [0.0, 3.93, 20.62], [-5.93, -2.16, 20.99], [0.0, 0.08, 23.06], [-5.93, -2.8, 23.42], [-5.93, -1.68, 25.97], [0.0, 4.4, 26.34], [-5.91, -2.32, 28.46], [-7.89, -3.92, 28.76], [-0.39, 4.59, 31.56], [-5.28, -2.52, 32.35], [-5.95, 1.84, 6.52], [-0.02, 5.27, 7.5], [-7.91, 3.92, 9.93], [-5.93, 2.33, 10.27], [0.0, 4.57, 12.36], [-5.93, 1.68, 12.72], [-5.93, 2.8, 15.27], [0.0, 8.89, 15.64], [-5.93, 2.16, 17.71], [0.0, 5.05, 18.07], [0.0, 8.42, 20.62], [-5.93, 2.33, 20.99], [0.0, 4.57, 23.06], [-5.93, 1.68, 23.42], [-5.93, 2.8, 25.97], [0.0, 8.89, 26.34], [-5.95, 2.17, 28.46], [-0.01, 5.0, 28.78], [-0.06, 8.71, 31.44], [-6.59, 1.98, 32.35], [-5.95, 4.46, 44.7], [-4.6, -2.25, 44.72], [-3.26, 4.46, 44.71], [-1.97, 6.71, 43.44], [-4.61, 5.22, 42.61], [-4.61, -0.77, 42.14], [-3.28, 5.96, 40.51], [-1.96, -0.79, 40.51], [-5.93, -3.03, 40.5], [-4.61, -0.79, 38.9], [-1.97, 6.64, 38.32], [-4.61, 5.19, 37.9], [-0.61, 7.43, 36.29], [-1.98, 5.22, 36.11], [-3.34, -1.55, 36.28], [-4.64, 5.17, 34.7], [-4.56, -0.84, 33.97], [-1.97, 6.77, 33.73], [-0.67, 4.46, 44.7], [-7.24, 2.24, 44.72], [-5.9, -0.03, 44.71], [-4.6, 2.23, 43.44], [-7.24, 0.73, 42.61], [-7.24, 3.71, 42.14], [-5.91, 1.47, 40.51], [-4.6, 3.7, 40.51], [-0.66, 5.95, 40.5], [-7.24, 3.7, 38.9], [-4.54, 2.2, 38.29], [-7.23, 0.7, 37.89], [-3.27, 2.99, 36.15], [-4.61, 0.7, 36.14], [-5.93, 2.95, 36.18], [-7.23, 0.69, 34.7], [-7.31, 3.64, 33.97], [-4.41, 2.07, 33.65], [-3.31, -0.03, 44.7], [-1.97, 2.24, 44.72], [-0.62, -0.03, 44.71], [-7.24, -2.26, 43.44], [-1.97, 0.73, 42.61], [-1.97, 3.71, 42.14], [-0.64, 1.47, 40.51], [-7.23, -0.79, 40.51], [-3.29, 1.46, 40.5], [-1.97, 3.7, 38.9], [-7.31, -2.28, 38.29], [-1.97, 0.7, 37.96], [-5.93, -1.53, 36.19], [-7.24, -3.78, 36.14], [-0.68, 2.98, 36.15], [-1.98, 0.66, 34.89], [-1.96, 3.89, 33.74], [-7.45, -2.42, 33.66]], "largest_force_eV_per_A": 0.018}, "run_times": ["structure search with the learned potential PET-MAD and D3 (134 atoms): 324 s on 16 vCPUs (AMD EPYC).", "r²SCAN+rVV10 potentials and edges of a bulk crystal in our DFT code (8 atoms): 10 s on 16 vCPUs (Intel Xeon).", "HSE06 band edges of a bulk crystal in our DFT code (8 atoms): 8 s on 16 vCPUs (AMD EPYC).", "r²SCAN+rVV10 relaxation of a slab in our DFT code, 7 runs (54 to 134 atoms): 84 to 4,392 s each on 16 vCPUs (AMD EPYC, Intel Xeon).", "r²SCAN+rVV10 single point of a slab in our DFT code, 3 runs (134 atoms): 946 to 1,523 s each on 60 vCPUs (Intel Xeon).", "r²SCAN+rVV10 relaxation of a slab in our DFT code (80 atoms): 85 s on 16 vCPUs (Intel Xeon).", "r²SCAN+rVV10 single point of a slab in our DFT code (80 atoms): 76 s on 16 vCPUs (AMD EPYC).", "r²SCAN+rVV10 single point of a slab in our DFT code, 3 runs (54 atoms): 128 to 270 s each on 16 vCPUs (AMD EPYC, Intel Xeon)."]}